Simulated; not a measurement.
{"formula": "Ac3Al5SnO14", "space_group": "P321", "property": "effective masses", "method": {"name": "r²SCAN without spin–orbit coupling or phonons, as the bare bands' conductivity masses, averaged over each edge's carriers at 300 K", "program": "The DFT code and BoltzTraP2 26.3.1"}, "notes": ["A carrier's mass is the harmonic mean over directions.", "The distance to the next band is the least at one k-point, among the states within 0.1 eV of the edge.", "Spin–orbit coupling on its heavy atoms can change the masses markedly.", "Coordinates of k are in the reciprocal axes of the conventional cell.", "The remaining notes are on the crystal's structure and ground state.", "The gap in r²SCAN is typically 20 to 30% too narrow, by our tests."], "caution": "Some of these results are doubtful; see the notes after them.", "values": {"electron_mass_mₑ": 0.41, "electron_masses_by_direction_mₑ": {"in the ab plane": 0.42, "along c": 0.39}, "electron_density_of_states_mass_mₑ": 0.41, "effective_density_of_conduction_states_at_300_K_per_cm3": 6.5e+18, "conduction_bottom_at": "Γ", "distance_to_the_next_conduction_band_eV": 1.3, "hole_mass_mₑ": 5.0, "hole_masses_by_direction_mₑ": {"in the ab plane": 6.1, "along c": 3.6}, "hole_density_of_states_mass_mₑ": 8.3, "effective_density_of_valence_states_at_300_K_per_cm3": 6e+20, "valence_top_at": "near k = (0, 0, 0.38)", "distance_to_the_next_valence_band_eV": 0.0}, "structure": {"cell": {"a": 8.341, "c": 5.1}, "sites": [["Al", "2d", "1/3", "2/3", 0.0263], ["Al", "3e", 0.2518, 0, 0], ["Ac", "3f", 0.5725, 0, 0.5], ["Sn", "1b", 0, 0, 0.5], ["O", "2d", "1/3", "2/3", 0.6861], ["O", "6g", 0.0995, 0.8717, 0.7421], ["O", "6g", 0.1577, 0.4606, 0.1665]], "relaxed_in": "r²SCAN", "starting_structure": "a guess, made by putting other elements into another crystal's structure, and relaxing or resizing it with learned potentials"}, "ground_state": {"method": "r²SCAN", "program": "dft", "energy_above_hull_meV_per_atom": 0, "magnetic_order": "none"}, "notes_on_the_results": {"on_the_method": {"known_error": "We have no test on bands as narrow as its holes', whose masses depend strongly on the functional, and whose real carriers often hop as small polarons, while in our tests the electrons' masses of 12 semiconductors were 8% off HSE06's."}}, "run_times": {"this_property": ["r²SCAN single point with band energies, 5 runs (23 atoms, 36 k-points): from 16 s (bands at 31 k-points) to 3.4 min (bands at 320 k-points) on 16 vCPUs, summing to 8.8 min.", "r²SCAN single point with band energies (23 atoms, 36 k-points, bands at 1 k-point): 13 s on 4 vCPUs (AMD EPYC).", "BoltzTraP2, band interpolation and Boltzmann transport (23 atoms, 8 bands, 250 irreducible k-points): 5 s on 4 vCPUs (AMD EPYC).", "Together these used 2.4 vCPU-hours."]}}